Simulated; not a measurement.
{"material": "Pm-3n Nb₃Te(110) on Ia-3 Dy₂O₃(110)", "family": "metals on semiconductors and insulators", "design": {"substrate": "Dy2O3", "film": "Nb3Te", "fit": 1}, "method": "One abrupt interface between two stoichiometric slabs in vacuum, at 0 K, with the film strained to the substrate. Indices are on the axes of each space group's standard setting. Each crystal was relaxed beforehand in r²SCAN+rVV10 in VASP. The learned potential PET-MAD ranked its faces and endings, and with D3 chose the arrangement, and but for magnetic metals and some other magnets set the film's thinning and inner displacements and each slab's far face, which DFT holds as they are. r²SCAN+rVV10 in our DFT code (PAW, 480 eV, dipole correction) relaxed up to 6 Å on each side of the interface, and the same atoms of each slab alone, for up to three pairs of endings. The values are those of the pair with the highest work of separation less the cost of its two cuts, which is the potential's less what the bare slabs gain in DFT. Band edges are those of the unstrained bulk crystals in HSE06, plus any spin–orbit shift from r²SCAN in VASP, lined up by the atoms' potentials in each slab's middle, and followed to the interface along any field there.", "check_against_measurements": {"summary": "The barriers were compared with published measurements on 249 pairs, whatever face was measured and with a pair's two barriers related by its measured gap, and were 0.45 eV off for electrons and 0.53 for holes (root mean square), with the largest misses on wide gaps. Their differences between two substrates under one metal beat predicting none, though for electrons only narrowly without the gaps of over 5 eV, but those between two metals on one substrate didn't: they were 0.44 eV off against 0.38, though 70% of those measured at 0.2 eV or more had the right sign. The works were compared with those of 62 pairs, mostly from liquid drops on ceramics or glass and then raised by 28% (the median by which the solid metals' calculated surface energies exceed their liquids' measured surface tensions), and were 0.76 J/m² too high on average, most of all on nitrides, SiC and diamond, and their differences were worse than predicting none (1.04 against 0.54 J/m²). The dipole is unchecked. Where two metals' barriers were calculated to differ by 0.65 eV or more, the measured difference was typically a third of that, so a ranking of metals is the calculation's, and may not hold in real contacts. The 25 electron barriers that were calculated at 0.6 eV or less, with 1.5 eV or more for holes, were 0.5 eV too low on average. About a fifth of the library was added after this comparison: most of its magnets, ordered alloys and semimetals, every crystal of over 24 atoms, and those with Pr, Nd or a noble gas. Eleven electron barriers with those metals, seven of them Cr's, were then 0.77 eV off, or 0.43 without Cr on BN, which was 2.2 eV too low. Three more were stopped unfinished.", "properties": {"electron barrier": {"bar": "missed, with an error in a change of substrate of 0.63 eV, against a bar of 0.40 and 1.31 for predicting no change", "least_change_taken_as_resolved": "0.65 eV"}, "hole barrier": {"bar": "missed, with an error in a change of substrate of 0.80 eV, against a bar of 0.40 and 1.71 for predicting no change", "least_change_taken_as_resolved": "0.8 eV"}}, "failed": {"a barrier's change between two metals on one substrate": "an error of 0.44 eV, against a bar of 0.40 and 0.38 for predicting no change", "work of separation": "an error in a change of 1.04 J/m², against a bar of 0.45 and 0.54 for predicting no change"}}, "known_limit": "Against measurements of liquid metals on crystals with a gap, this method's works of separation did worse than predicting no change. They are those of ideal, clean faces, and can be many times the measured ones, above all on diamond, SiC and nitrides. Where our DFT code holds a lanthanide's 4f shell in the core, it uses pslibrary's PAW files with an added f projector. That projector was set by agreement with VASP, so a repeat in VASP isn't wholly independent.", "warnings": ["The 4f electrons of Dy are held in the core, as for a trivalent atom, by pslibrary's PAW files with an added f projector that was set by agreement with VASP.", "Only those faces of Dy₂O₃ that have small cells were tried, so it may have one of lower energy.", "Nothing tests how far the two crystals would react in time, or whether this interface could be grown. Other faces, endings or oxygen contents can give very different values."], "caution": "Some of these results are doubtful; see the notes after them.", "substrate": {"formula": "Dy2O3", "space_group": "Ia-3", "lattice_lengths_A": [10.57, 10.57, 10.57], "face": "(110)", "cells_in_the_ending": 1, "outer_planes_before_relaxing": "DyO₃, Dy₃O₂ at 0.4 Å, O at 0.6 Å, Dy₃O₃ at 2.1 Å", "on_the_relaxed_bare_face": "each element's outermost atom lies at a depth of 0.0 Å for O and 0.2 Å for Dy", "hse06_gap_eV": 5.49, "r2scan_rvv10_gap_without_spin_orbit_coupling_eV": 4.43, "spin_orbit_coupling_included": true, "bare_ionisation_energy_eV": 6.06, "bare_electron_affinity_eV": 0.57}, "film": {"formula": "Nb3Te", "space_group": "Pm-3n", "lattice_lengths_A": [5.254, 5.254, 5.254], "face": "(110)", "cells_in_the_ending": 1, "outer_planes_before_relaxing": "Nb₂, Nb₂ at 0.9 Å, Nb₂ at 1.9 Å, Te₂ at 2.8 Å", "on_the_relaxed_bare_face": "each element's outermost atom lies at a depth of 0.0 Å for Nb and 2.7 Å for Te", "note": "The lattice lengths are the unstrained crystal's, and the bare levels the strained film's.", "bare_work_function_eV": 3.62}, "fit": "2 cells of Nb₃Te(110) on 1 of Dy₂O₃(110), with [1-1-1] along [1-1-1], in 79.0 Å² and 164 atoms; the film is strained by +0.6% and +0.6% in the plane and −0.2% along its normal", "values": {"electron_barrier_eV": 1.24, "hole_barrier_eV": 4.25, "work_of_separation_J_per_m2": 2.21, "shortest_distance_across_A": 1.97, "interface_dipole_eV": 1.81}, "standard_errors": {}, "definitions": {"electron_barrier_eV": "The substrate's conduction edge less the Fermi level.", "hole_barrier_eV": "The Fermi level less the substrate's valence edge.", "work_of_separation_J_per_m2": "The energy to part the interface into two relaxed slabs, with the film still strained.", "shortest_distance_across_A": "The shortest distance between an atom of the substrate and one of the film.", "interface_dipole_eV": "How far joining raises the film's levels against the substrate's, from where a common vacuum level puts them."}, "search": ["the learned potential PET-MAD, with D3's dispersion, relaxed 64 placings of 6 pairs of endings, and has a work of separation of 2.40 J/m² for this one", "Dy₂O₃ ends, before relaxing and in one cell of its face, in DyO₃, Dy₃O₂ at 0.4 Å, O at 0.6 Å, Dy₃O₃ at 2.1 Å", "Nb₃Te ends, before relaxing and in one cell of its face, in Nb₂, Nb₂ at 0.9 Å, Nb₂ at 1.9 Å, Te₂ at 2.8 Å", "the potential has no spin, and was given Y in place of Dy"], "other_endings": ["in the same DFT with Dy₂O₃ ending in Dy₃O₃, DyO₃ at 0.4 Å, DyO₃ at 1.9 Å, Dy₃O₂ at 2.2 Å, which ranks 0.28 J/m² behind: electron barrier 1.42 eV, hole barrier 4.07 eV, dipole +1.83 eV and work of separation 1.93 J/m², with a bare ionisation energy of 5.86 eV for Dy₂O₃ and Nb–O nearest across (its joined cell's furthest atom, of Dy, moved 1.77 Å; less sure, for a rearranged joined cell)", "in the same DFT with Nb₃Te ending in Te, Nb₂ at 0.9 Å, Nb₂ at 1.9 Å, Nb₂ at 2.8 Å (the cut goes through a plane of Te₂, and leaves it partly filled, with Te), which ranks 0.94 J/m² behind: electron barrier 1.23 eV, hole barrier 4.26 eV, dipole +2.15 eV and work of separation 1.28 J/m², with a bare work function of 3.95 eV for Nb₃Te and Nb–O nearest across (its joined cell's furthest atom, of Nb, moved 1.17 Å)"], "bonding": "shortest distance across 1.97 Å (Nb–O, the film's atom first); contacts within 1.17 times their covalent radii and 0.7 Å of both atoms' shortest: Nb–O 6.3 per nm² at 1.97–2.23 Å, Nb–Dy 3.8 per nm² at 3.13–3.67 Å", "structure": {"cell_A": [[9.154, 0.0, 0.0], [-3.051, 8.63, 0.0], [0.0, 0.0, 46.08]], "symbols": "Dy O O O Dy Dy O O O Dy O Dy O O Dy Dy O O Dy O Dy O O O Dy Dy O O O Dy O Dy O O Dy Dy O O Dy O Dy O O O Dy Dy O O O Dy O Dy O O Dy Dy O O Dy O Dy O O O Dy Dy O O O Dy O Dy O O Dy Dy O O Dy O Dy O O O Dy Dy O O O Dy O Dy O O Dy Dy O O Dy O Te Te Nb Nb Nb Nb Nb Nb Te Te Nb Nb Nb Nb Nb Nb Te Te Nb Nb Nb Nb Nb Nb Te Te Nb Nb Nb Nb Nb Nb Te Te Nb Nb Nb Nb Nb Nb Te Te Nb Nb Nb Nb Nb Nb Te Te Nb Nb Nb Nb Nb Nb Te Te Nb Nb Nb Nb Nb Nb", "substrate_atoms": 100, "positions_from_the_learned_potential_A": [[1.73, 5.12, 6.66], [5.41, 7.99, 6.63], [5.15, 0.82, 6.62], [3.92, 5.13, 6.7], [4.37, 2.92, 6.86], [-1.75, 7.25, 6.88], [6.48, 3.27, 7.01], [2.04, 3.06, 6.95], [-0.43, 5.51, 6.83], [7.3, 1.18, 7.04], [-0.76, 8.54, 8.25], [4.39, 6.59, 8.24], [2.03, 6.39, 8.37], [-0.49, 2.27, 8.53], [-1.5, 4.28, 8.5], [1.5, 8.61, 8.56], [6.59, 6.32, 8.65], [4.01, 2.17, 8.89], [1.68, 2.01, 8.85], [6.78, 0.09, 8.9], [-1.33, 7.39, 10.27], [6.59, 3.24, 10.31], [4.06, 5.6, 10.29], [-0.47, 5.25, 10.4], [1.72, 5.67, 10.49], [7.81, 1.36, 10.48], [2.05, 3.47, 10.56], [0.83, 7.83, 10.64], [0.85, 0.79, 10.65], [4.39, 3.39, 10.71], [3.9, 8.62, 12.03], [7.43, 4.45, 12.11], [-2.32, 6.71, 12.12], [3.78, 1.84, 12.26], [4.58, 6.47, 12.35], [1.53, 2.16, 12.35], [-0.73, 2.48, 12.44], [2.32, 6.24, 12.58], [1.72, 8.49, 12.59], [5.25, 4.32, 12.67], [7.82, 0.94, 13.98], [2.2, 3.51, 14.05], [-0.85, 5.11, 14.06], [1.0, 0.86, 14.14], [-1.72, 7.27, 14.22], [4.38, 2.96, 14.22], [0.47, 7.7, 14.29], [5.11, 7.37, 14.37], [5.63, 1.09, 14.38], [1.33, 5.53, 14.46], [5.38, 4.23, 15.76], [1.33, 2.3, 15.84], [8.16, 2.11, 15.85], [2.58, 6.61, 16.0], [4.58, 0.0, 16.08], [-1.53, 4.32, 16.08], [3.53, 2.02, 16.17], [-2.05, 6.52, 16.32], [4.77, 6.33, 16.33], [0.73, 4.4, 16.4], [4.77, 3.1, 17.71], [0.47, 7.54, 17.79], [1.0, 1.26, 17.8], [5.63, 0.93, 17.88], [7.82, 1.36, 17.95], [1.72, 5.67, 17.95], [5.11, 7.77, 18.03], [6.95, 3.52, 18.11], [3.9, 5.12, 18.12], [-1.72, 7.69, 18.19], [0.85, 4.34, 19.57], [4.37, 0.13, 19.58], [3.78, 2.39, 19.61], [6.84, 6.14, 19.78], [1.53, 2.15, 19.79], [4.58, 6.47, 19.78], [2.33, 6.8, 19.98], [8.43, 1.94, 20.06], [-1.33, 4.18, 20.06], [-0.87, 8.63, 20.12], [1.72, 5.24, 21.5], [5.28, 7.81, 21.53], [5.22, 0.82, 21.6], [4.03, 5.17, 21.59], [4.38, 2.98, 21.67], [-1.66, 7.28, 21.71], [6.61, 3.4, 21.87], [2.01, 3.04, 21.86], [-0.46, 5.37, 21.98], [7.4, 1.21, 21.86], [2.47, 0.01, 23.01], [4.44, 6.61, 23.22], [2.2, 6.35, 23.57], [-0.55, 2.15, 23.56], [-1.44, 4.27, 23.63], [4.54, 0.02, 23.66], [6.57, 6.26, 23.68], [3.93, 2.33, 23.75], [1.64, 1.85, 23.69], [6.87, 0.07, 23.73], [6.91, 0.02, 39.46], [5.38, 4.34, 39.46], [7.75, 2.68, 38.5], [-1.55, 6.01, 38.5], [4.63, 6.5, 37.56], [3.1, 4.35, 37.56], [6.19, 3.77, 36.72], [0.01, 4.91, 36.72], [-2.24, 6.5, 35.76], [2.34, 6.5, 35.76], [4.62, 4.88, 34.87], [4.63, 8.11, 34.87], [-1.48, 4.34, 33.93], [6.15, 2.18, 33.93], [3.1, 5.96, 33.0], [6.15, 7.04, 33.0], [6.91, 0.02, 32.08], [5.39, 4.34, 32.08], [7.68, 2.72, 31.15], [-1.48, 5.96, 31.15], [4.62, 6.5, 30.24], [3.1, 4.34, 30.26], [6.15, 3.83, 29.31], [0.05, 4.84, 29.29], [-2.27, 6.56, 28.45], [2.36, 6.4, 28.43], [4.63, 4.96, 27.25], [4.62, 7.96, 27.41], [-1.48, 4.34, 26.8], [6.17, 2.18, 26.78], [2.39, 6.01, 25.56], [6.55, 6.81, 25.62], [0.81, 4.34, 39.46], [2.33, 0.03, 39.46], [1.65, 6.99, 38.5], [4.55, 1.69, 38.5], [1.58, 2.19, 37.56], [0.05, 0.03, 37.56], [0.09, 8.09, 36.72], [6.11, 0.59, 36.72], [3.86, 2.19, 35.76], [-0.71, 2.18, 35.76], [1.57, 0.57, 34.87], [1.58, 3.8, 34.87], [4.63, 0.03, 33.93], [0.05, 6.5, 33.93], [0.05, 1.64, 33.0], [3.1, 2.72, 33.0], [0.81, 4.34, 32.08], [2.34, 0.03, 32.08], [1.57, 7.04, 31.15], [4.63, 1.64, 31.15], [1.56, 2.19, 30.25], [0.04, 0.04, 30.26], [0.02, 8.15, 29.28], [6.16, 0.56, 29.33], [3.79, 2.24, 28.45], [-0.58, 2.05, 28.28], [1.65, 0.57, 27.15], [1.63, 3.78, 27.25], [4.67, 0.01, 26.8], [0.02, 6.5, 26.71], [7.91, 0.92, 25.18], [3.8, 2.7, 25.66]], "relaxed_positions_A": [[1.73, 5.12, 6.66], [5.41, 7.99, 6.63], [5.15, 0.82, 6.62], [3.92, 5.13, 6.7], [4.37, 2.92, 6.86], [-1.75, 7.25, 6.88], [6.48, 3.27, 7.01], [2.04, 3.06, 6.95], [-0.43, 5.51, 6.83], [7.3, 1.18, 7.04], [-0.76, 8.54, 8.25], [4.39, 6.59, 8.24], [2.03, 6.39, 8.37], [-0.49, 2.27, 8.53], [-1.5, 4.28, 8.5], [1.5, 8.61, 8.56], [6.59, 6.32, 8.65], [4.01, 2.17, 8.89], [1.68, 2.01, 8.85], [6.78, 0.09, 8.9], [-1.33, 7.39, 10.27], [6.59, 3.24, 10.31], [4.06, 5.6, 10.29], [-0.47, 5.25, 10.4], [1.72, 5.67, 10.49], [7.81, 1.36, 10.48], [2.05, 3.47, 10.56], [0.83, 7.83, 10.64], [0.85, 0.79, 10.65], [4.39, 3.39, 10.71], [3.9, 8.62, 12.03], [7.43, 4.45, 12.11], [-2.32, 6.71, 12.12], [3.78, 1.84, 12.26], [4.58, 6.47, 12.35], [1.53, 2.16, 12.35], [-0.73, 2.48, 12.44], [2.32, 6.24, 12.58], [1.72, 8.49, 12.59], [5.25, 4.32, 12.67], [7.82, 0.94, 13.98], [2.2, 3.51, 14.05], [-0.85, 5.11, 14.06], [1.0, 0.86, 14.14], [-1.72, 7.27, 14.22], [4.38, 2.96, 14.22], [0.47, 7.7, 14.29], [5.11, 7.37, 14.37], [5.63, 1.09, 14.38], [1.33, 5.53, 14.46], [5.38, 4.23, 15.76], [1.33, 2.3, 15.84], [8.16, 2.11, 15.85], [2.58, 6.61, 16.0], [4.58, 0.0, 16.08], [-1.53, 4.32, 16.08], [3.53, 2.02, 16.17], [-2.05, 6.52, 16.32], [4.77, 6.33, 16.33], [0.73, 4.4, 16.4], [4.77, 3.1, 17.71], [0.47, 7.54, 17.79], [1.0, 1.26, 17.8], [5.63, 0.93, 17.88], [7.82, 1.36, 17.95], [1.72, 5.67, 17.95], [5.11, 7.77, 18.03], [6.95, 3.52, 18.11], [3.9, 5.12, 18.12], [-1.72, 7.69, 18.19], [0.87, 4.34, 19.54], [4.37, 0.14, 19.6], [3.78, 2.4, 19.59], [6.85, 6.15, 19.74], [1.53, 2.16, 19.82], [4.58, 6.47, 19.8], [2.32, 6.79, 19.94], [8.43, 1.95, 20.02], [-1.31, 4.19, 20.06], [-0.87, 8.63, 20.09], [1.74, 5.25, 21.52], [5.28, 7.83, 21.49], [5.23, 0.83, 21.56], [4.05, 5.18, 21.57], [4.37, 2.98, 21.68], [-1.67, 7.28, 21.72], [6.61, 3.41, 21.82], [2.02, 3.06, 21.85], [-0.45, 5.38, 21.92], [7.4, 1.24, 21.85], [2.46, 0.03, 22.96], [4.43, 6.67, 23.2], [2.22, 6.37, 23.52], [-0.52, 2.18, 23.5], [-1.43, 4.28, 23.57], [4.55, 0.02, 23.66], [6.54, 6.24, 23.61], [3.95, 2.31, 23.72], [1.65, 1.85, 23.73], [6.87, 0.13, 23.71], [6.89, -0.02, 39.46], [5.35, 4.29, 39.46], [7.73, 2.63, 38.49], [-1.58, 5.96, 38.49], [4.6, 6.45, 37.56], [3.07, 4.3, 37.55], [6.17, 3.73, 36.72], [-0.02, 4.86, 36.71], [-2.27, 6.45, 35.76], [2.31, 6.45, 35.76], [4.6, 4.83, 34.87], [4.6, 8.07, 34.87], [-1.5, 4.29, 33.93], [6.13, 2.14, 33.92], [3.08, 5.91, 33.0], [6.13, 6.99, 33.0], [6.89, -0.02, 32.07], [5.36, 4.29, 32.07], [7.65, 2.68, 31.15], [-1.5, 5.91, 31.15], [4.61, 6.45, 30.23], [3.08, 4.29, 30.23], [6.12, 3.77, 29.34], [0.04, 4.8, 29.3], [-2.28, 6.5, 28.42], [2.33, 6.37, 28.41], [4.62, 4.92, 27.26], [4.6, 7.92, 27.38], [-1.48, 4.3, 26.77], [6.13, 2.12, 26.81], [2.45, 5.96, 25.57], [6.48, 6.74, 25.6], [0.79, 4.29, 39.46], [2.3, -0.02, 39.46], [1.62, 6.94, 38.49], [4.53, 1.65, 38.49], [1.55, 2.14, 37.56], [0.02, -0.02, 37.55], [0.07, 8.04, 36.72], [6.08, 0.55, 36.71], [3.84, 2.14, 35.76], [-0.74, 2.14, 35.76], [1.55, 0.52, 34.87], [1.55, 3.75, 34.87], [4.6, -0.02, 33.93], [0.02, 6.45, 33.92], [0.03, 1.59, 33.0], [3.07, 2.68, 33.0], [0.79, 4.29, 32.07], [2.31, -0.02, 32.07], [1.55, 6.99, 31.15], [4.6, 1.6, 31.15], [1.54, 2.14, 30.23], [0.02, -0.01, 30.23], [-0.01, 8.1, 29.3], [6.15, 0.51, 29.34], [3.77, 2.18, 28.41], [-0.6, 2.01, 28.24], [1.58, 0.48, 27.14], [1.63, 3.73, 27.19], [4.61, -0.05, 26.79], [0.01, 6.45, 26.71], [7.94, 0.91, 25.19], [3.82, 2.72, 25.65]], "largest_force_eV_per_A": 0.065}, "notes_on_the_results": {"warnings": ["The joined cell has rearranged, moving an atom of Nb in Nb₃Te by 1.5 Å, and another search could end elsewhere."]}, "run_times": ["structure search with the learned potential PET-MAD and D3 (164 atoms): 545 s on 16 vCPUs (AMD EPYC).", "r²SCAN+rVV10 potentials and edges of a bulk crystal in our DFT code (40 atoms): 9 s on 16 vCPUs (AMD EPYC).", "HSE06 band edges of a bulk crystal in our DFT code (40 atoms): 116 s on 60 vCPUs (AMD EPYC).", "r²SCAN+rVV10 relaxation of a slab in our DFT code, 7 runs (64 to 164 atoms): 68 to 1,232 s each on 16 vCPUs (AMD EPYC, Intel Xeon).", "r²SCAN+rVV10 single point of a slab in our DFT code, 6 runs (64 to 164 atoms): 76 to 702 s each on 16 vCPUs (AMD EPYC, Intel Xeon).", "r²SCAN+rVV10 single point of a slab in our DFT code (164 atoms): 900 s on 60 vCPUs (Intel Xeon)."]}